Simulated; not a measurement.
{"series": "Bi clusters on a free monolayer of MoS₂, with one top S in 16 missing", "what_changes": "the number of atoms", "about": "These values are gathered from the members' own records, and the series may have further members that aren't given here. A pair of members is compared in the methods that have both. The methods disagree on it if two put it in opposite orders, each by more than any stated margin, and it's otherwise too close to tell if one is within that margin. Signs are counted likewise. A percentage is null where the mean size is within the margin. Agreement between methods doesn't show that they're right.", "quantities": [{"quantity": "heaped less flat, for the whole cluster (positive if flat is lower), in eV", "methods_and_checks": ["Slab DFT in our DFT code, on the lowest flat and heaped clusters that a search with learned potentials and DFT found. Each semilocal method relaxed those, and any hybrid's or VASP's values are single points. A positive binding is a gain. One that breaks or much stretches a bond of the slab counts as reacted, and is used only where no other was found, or where most clusters react. A cluster is heaped if an atom sits on top of others, or stands over 1.2 Å above one and clearly further from the slab, so an upright one counts. Any other is called flat, and can be tilted, puckered or even three-dimensional. Either may be a saddle. This method missed our own marks against measurements. In r²SCAN+rVV10, dimers' binding on metals had a median error of 47% (0.09 eV; always guessing the measured median gives 34%), too strong in 6 of 14, with the right sign in 10 of 11 changes over 0.1 eV. Lone atoms' binding, nearly all on metals, had a median error of 26% (0.53 eV; always guessing the measured median gives 15%), too strong in 21 of 26, with the right sign in 48 of 62 changes over 0.1 eV. Whether the flat cluster of six is the lower gave the observed wetting in 50 of 59 pairs, and wrongly said 'wets' in 9 and 'does not wet' in 0, while guessing that metals alone are wetted gets 50. No nitride, silica or passivated face was among these. The search can miss a form's lowest cluster, and the slab, its mesh or a sheet's cell can be too small. A search of twice the effort from another seed, on 25 random pairs whose surface mostly stays intact, ended over 0.1 eV lower for 8 of 129 structures and as much higher for 1 (by at most 1.2 eV, or 11% of that one's binding against free atoms). It found 6 forms that the first hadn't, and missed 3. With a denser mesh (and a metal one layer thicker) or a wider sheet, the binding per atom of 12 clusters of four against free atoms moved by at most 0.09 eV (2%). Heaped less flat moved by at most 0.11 eV (10% of its mean size), but for one case whose new search missed the lowest heap, by 2.0 eV."], "members": [{"member": "2 atoms", "note": "Its flat form's atoms differ in height by 1.6 Å, so that form isn't a level layer. Its own record lists doubts.", "r²SCAN+rVV10": 0.04, "PBEsol": 0.33, "rev-vdW-DF2": 0.3, "HSE06+D3(BJ)": 0.12}, {"member": "3 atoms", "note": "Its flat form's atoms differ in height by 1.2 Å, so that form isn't a level layer. Its own record lists doubts.", "r²SCAN+rVV10": -0.28, "PBEsol": -0.35, "rev-vdW-DF2": -0.24}], "agreement": {"margin": 0.05, "all methods": {"on_each_member's_sign": {"agree": 1, "disagree": 0, "too_close_to_tell": 1}, "on_each_pair's_order": {"agree": 1, "disagree": 0}}, "PBEsol against r²SCAN+rVV10": {"on_each_member's_sign": {"agree": 1, "disagree": 0, "too_close_to_tell": 1}, "on_each_pair's_order": {"agree": 1, "disagree": 0}, "mean_difference": 0.11, "mean_absolute_difference_as_percent_of_the_mean_size": 112.5, "mean_absolute_difference_in_changes_between_members_as_percent_of_their_mean_size": 112.5}, "rev-vdW-DF2 against r²SCAN+rVV10": {"on_each_member's_sign": {"agree": 1, "disagree": 0, "too_close_to_tell": 1}, "on_each_pair's_order": {"agree": 1, "disagree": 0}, "mean_difference": 0.15, "mean_absolute_difference_as_percent_of_the_mean_size": 93.8, "mean_absolute_difference_in_changes_between_members_as_percent_of_their_mean_size": 68.7}}}, {"quantity": "binding of the last atom, against a lone adatom, in eV", "methods_and_checks": ["Slab DFT in our DFT code, on the lowest flat and heaped clusters that a search with learned potentials and DFT found. Each semilocal method relaxed those, and any hybrid's or VASP's values are single points. A positive binding is a gain. One that breaks or much stretches a bond of the slab counts as reacted, and is used only where no other was found, or where most clusters react. A cluster is heaped if an atom sits on top of others, or stands over 1.2 Å above one and clearly further from the slab, so an upright one counts. Any other is called flat, and can be tilted, puckered or even three-dimensional. Either may be a saddle. This method missed our own marks against measurements. In r²SCAN+rVV10, dimers' binding on metals had a median error of 47% (0.09 eV; always guessing the measured median gives 34%), too strong in 6 of 14, with the right sign in 10 of 11 changes over 0.1 eV. Lone atoms' binding, nearly all on metals, had a median error of 26% (0.53 eV; always guessing the measured median gives 15%), too strong in 21 of 26, with the right sign in 48 of 62 changes over 0.1 eV. Whether the flat cluster of six is the lower gave the observed wetting in 50 of 59 pairs, and wrongly said 'wets' in 9 and 'does not wet' in 0, while guessing that metals alone are wetted gets 50. No nitride, silica or passivated face was among these. The search can miss a form's lowest cluster, and the slab, its mesh or a sheet's cell can be too small. A search of twice the effort from another seed, on 25 random pairs whose surface mostly stays intact, ended over 0.1 eV lower for 8 of 129 structures and as much higher for 1 (by at most 1.2 eV, or 11% of that one's binding against free atoms). It found 6 forms that the first hadn't, and missed 3. With a denser mesh (and a metal one layer thicker) or a wider sheet, the binding per atom of 12 clusters of four against free atoms moved by at most 0.09 eV (2%). Heaped less flat moved by at most 0.11 eV (10% of its mean size), but for one case whose new search missed the lowest heap, by 2.0 eV."], "members": [{"member": "2 atoms", "note": "The lone adatom sits in the cell's one vacancy, so a binding against lone adatoms or smaller clusters sets one cluster on one vacancy against parts that each have their own. It's far weaker than the binding of an atom that arrives over the perfect sheet, and a negative value doesn't mean that the atoms repel. Its flat form's atoms differ in height by 1.6 Å, so that form isn't a level layer. Its own record lists doubts.", "r²SCAN+rVV10": -1.98, "PBEsol": -1.98, "rev-vdW-DF2": -1.8, "HSE06+D3(BJ)": -2.35}, {"member": "3 atoms", "note": "The lone adatom sits in the cell's one vacancy, so a binding against lone adatoms or smaller clusters sets one cluster on one vacancy against parts that each have their own. It's far weaker than the binding of an atom that arrives over the perfect sheet, and a negative value doesn't mean that the atoms repel. Its flat form's atoms differ in height by 1.2 Å, so that form isn't a level layer. Its own record lists doubts.", "r²SCAN+rVV10": -0.67, "PBEsol": -0.87, "rev-vdW-DF2": -0.64}, {"member": "4 atoms", "note": "The lone adatom sits in the cell's one vacancy, so a binding against lone adatoms or smaller clusters sets one cluster on one vacancy against parts that each have their own. It's far weaker than the binding of an atom that arrives over the perfect sheet, and a negative value doesn't mean that the atoms repel. Its own record lists doubts.", "r²SCAN+rVV10": 0.03, "PBEsol": -0.06, "rev-vdW-DF2": 0.08}, {"member": "5 atoms", "note": "The lone adatom sits in the cell's one vacancy, so a binding against lone adatoms or smaller clusters sets one cluster on one vacancy against parts that each have their own. It's far weaker than the binding of an atom that arrives over the perfect sheet, and a negative value doesn't mean that the atoms repel. Its own record lists doubts.", "r²SCAN+rVV10": -0.41, "PBEsol": -0.55, "rev-vdW-DF2": -0.38}, {"member": "6 atoms", "note": "The lone adatom sits in the cell's one vacancy, so a binding against lone adatoms or smaller clusters sets one cluster on one vacancy against parts that each have their own. It's far weaker than the binding of an atom that arrives over the perfect sheet, and a negative value doesn't mean that the atoms repel. Its flat form's atoms differ in height by 0.9 Å, so that form isn't a level layer. Its own record lists doubts.", "r²SCAN+rVV10": -0.41, "PBEsol": -0.52, "rev-vdW-DF2": -0.36}], "agreement": {"margin": 0.05, "all methods": {"on_each_member's_sign": {"agree": 4, "disagree": 1}, "on_each_pair's_order": {"agree": 9, "disagree": 0, "too_close_to_tell": 1}}, "PBEsol against r²SCAN+rVV10": {"on_each_member's_sign": {"agree": 4, "disagree": 0, "too_close_to_tell": 1}, "on_each_pair's_order": {"agree": 9, "disagree": 0, "too_close_to_tell": 1}, "mean_difference": -0.108, "mean_absolute_difference_as_percent_of_the_mean_size": 15.4, "mean_absolute_difference_in_changes_between_members_as_percent_of_their_mean_size": 10.5}, "rev-vdW-DF2 against r²SCAN+rVV10": {"on_each_member's_sign": {"agree": 4, "disagree": 0, "too_close_to_tell": 1}, "on_each_pair's_order": {"agree": 9, "disagree": 0, "too_close_to_tell": 1}, "mean_difference": 0.068, "mean_absolute_difference_as_percent_of_the_mean_size": 9.7, "mean_absolute_difference_in_changes_between_members_as_percent_of_their_mean_size": 7.5}}}]}